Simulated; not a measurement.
{"series": "Thermal ALD from MoBr4 and Si2Cl6 and then H2", "what_changes": "the film or its face", "about": "These values are gathered from the members' own records, and the series may have further members that aren't given here. A pair of members is compared in the methods that have both. The methods disagree on it if two put it in opposite orders, each by more than any stated margin, and it's otherwise too close to tell if one is within that margin. Signs are counted likewise. A percentage is null where the mean size is within the margin. Agreement between methods doesn't show that they're right.", "quantities": [{"quantity": "the lowest temperature at which the film grows, limited or not, in K", "methods_and_checks": ["Our own mean-field simulations of thermal ALD on one face of the film, every 25 °C from 50 to 650 °C, with rate constants from plane-wave DFT: rev-vdW-DF2's structures and vibrations, and each functional's single points. Doses are 10 Pa of the precursor for 2 s and 100 Pa of each co-reactant for 10 s. optB88-vdW is close kin to rev-vdW-DF2, and RPBE has no dispersion, which can give a molecule a false barrier to landing. The model has only the film's own surface and buries free carbon only where a quantity says so, so it can miss the decomposition that ends a real window. It assumes that by-products never return, so that an uphill cycle can run, that a dose of Si or B limits itself, and that just one layer of a compound film can react in a cycle, and mixes freely. It also assumes that H and a co-reactant's own species don't crowd the precursor's, though in DFT's layers they do. Many windows rest on that, so a note gives rev-vdW-DF2's value with shared crowding where it differs. Each cycle has its own list of steps, whose choice can change a carbon-bearing precursor's growth hundreds of times, and decide whether there is any. A full layer can jam, since a step's products need their whole size in it, which can give a false lack of growth. Growth counts as the film's where it's near its composition, the precursor doesn't go on depositing with its residues, and no one foreign solid stays favoured, with over one atom a nm² of its foreign elements on the face, through all the doses (in unlimited growth, the precursor's) of the last cycle, or of most of the last ones where they swing. One usually is after some dose, so a real film may be impure. Growth doesn't count as self-limited where a longer dose of the precursor, or of a co-reactant with Al or Zn, was found to raise the deposit steeply, to several layers. All four functionals put every checked deposition from a halide, a carbonyl or RuO4 too far uphill, by about half of its enthalpy's mean size, so a lack of growth, or etching, may be false even where they agree. This model missed our pass mark against published processes (70% of each outcome right, and temperatures within 50 K, better than guessing their median and 75% in order). So did an earlier version, whose cases guided its changes. It ran at its own doses, on flat faces, and is fitted to no case, but wasn't built blind to any. Growth counted, self-limited or not, at any temperature that the paper tried, unless one foreign solid stayed favoured. The figures are rev-vdW-DF2's. Its new cases are too few for a pass. Of 6 processes that grew the metal, it grew it in 3, but all of those are just old cases with one more dose. In 6 that grew an oxide or a nitride, it grew no metal, but nothing else either. For 7 precursors, its temperatures of decomposition were a mean 219 K from the published ones (42% of the absolute temperature; +162 K with its sign), or 120 K (23%; +40 K) if their carbon can become graphite, against 85 K for guessing their median. Many of the published ones are only upper bounds, and one is disputed. On the old cases, which are no test of the changes, it grew the metal in 19 of the 24 that did (RPBE in 4, and rev-vdW-DF2 in 2 if every adsorbate crowds every other), and wrongly in 3 of the 11 that didn't. It was off by 78 K (16%; +58 K) in 18 lowest reported temperatures of growth, against 47 K for guessing, and by 267 K (50%; +255 K) in 8 of decomposition, or 126 K (24%; +37 K) with graphite, against 86 K. Temperatures outside 50 to 650 °C count as those ends, and without graphite 9 of the 15 precursors didn't decompose below 650 °C. Most of the processes that grew the metal burn the ligands of Ru, Rh or Ir, and none confirms the model's growth from a chloride, or of a silicide or an aluminide. The model also missed our pass mark on published processes for Co, Cu, Ni, Pt, W and four nitrides, with no silicide or aluminide among them. They were listed beforehand, but the model was then changed after runs on closely related cycles, and a few weren't calculated. In rev-vdW-DF2 it grew the metal in 13 of 15 that did (7 if every adsorbate crowds every other, and 4 in RPBE), though two of those were only a Cu precursor's own decomposition. The count stayed at 13 until more of nitrogen's steps were added, which made it 14, but that came after these results had been seen, so the gain is no test. It grew the metal in just 2 of 12 more that had been set aside as poorer tests. It grew a conducting nitride in 2 of 10 that did, and only from 450 °C. Of 28 that gave an oxide, another nitride or nothing, it wrongly grew the conductor in 11 (4 with that crowding), and nothing in 14. With O₂ or O₃ as the only co-reactant, all 12 processes of Co, Cu, Ni and W really gave oxides, but it gave the metal in 7. It was off by a mean 122 K (23% of the absolute temperature; +89 K with its sign) in 11 lowest reported temperatures of growth, most of all on the nitrides, against 79 K for guessing their median. In 11 temperatures of decomposition, many only bounds and none on Cu or Ni, it was off by 264 K (51%; +264 K), or 135 K (26%; +84 K) with graphite, against 66 K. Those figures count as 650 °C the 2 that didn't grow below that, and the 7 that didn't decompose (1 with graphite)."], "members": [{"member": "Mo₃Si(110)", "note": "None up to 923 K in RPBE. With shared crowding, none. At 250 °C rev-vdW-DF2 favours solid MoBr2 after MoBr4, by 0.13 eV an atom. The model keeps such atoms on top, for another dose to remove, so a real film may be less pure, or that solid. Any metal from the precursor by itself grows at this compound face's rates, though it would soon cover the face, so such growth may be false. MoBr3 leaves as fast as its vapour pressure in the model allows at 400 °C in r²SCAN+rVV10. That rate is an upper bound, and the pressure can be several powers of ten off, so any etching, onset or end of growth there is unsure. Up to 400 °C the film is etched as MoBr3 in only some functionals (400 °C in RPBE), so that may be their error. At 400 °C that gas's vapour pressure is about 1e-4 Pa in rev-vdW-DF2, 1e-5 Pa in r²SCAN+rVV10, 1e-4 Pa in optB88-vdW and 1e8 Pa in RPBE.", "rev-vdW-DF2": 448.0, "r²SCAN+rVV10": 473.0, "optB88-vdW": 448.0}, {"member": "Mo₅Si₃(110)", "note": "None up to 923 K in rev-vdW-DF2, r²SCAN+rVV10, optB88-vdW and RPBE. Any metal from the precursor by itself grows at this compound face's rates, though it would soon cover the face, so such growth may be false. MoBr3 leaves as fast as its vapour pressure in the model allows at 350 to 375 °C in rev-vdW-DF2; 400 to 425 °C in r²SCAN+rVV10; 375 to 400 °C in optB88-vdW. That rate is an upper bound, and the pressure can be several powers of ten off, so any etching, onset or end of growth there is unsure."}, {"member": "hexagonal MoSi₂(10-11)", "note": "None up to 923 K in rev-vdW-DF2, r²SCAN+rVV10, optB88-vdW and RPBE. Any metal from the precursor by itself grows at this compound face's rates, though it would soon cover the face, so such growth may be false. MoBr3 leaves as fast as its vapour pressure in the model allows at 400 °C in r²SCAN+rVV10. That rate is an upper bound, and the pressure can be several powers of ten off, so any etching, onset or end of growth there is unsure. Up to 400 °C the film is etched as MoBr3 in only some functionals (400 °C in RPBE), so that may be their error. At 400 °C that gas's vapour pressure is about 1e-4 Pa in rev-vdW-DF2, 1e-5 Pa in r²SCAN+rVV10, 1e-4 Pa in optB88-vdW and 1e8 Pa in RPBE. Near or below the simulated amounts of Br*, DFT's layers rebuild the face or react, so their saturation is unsure, and a real face may go on reacting."}, {"member": "tetragonal MoSi₂(110)", "note": "With shared crowding, 648 K. Any metal from the precursor by itself grows at this compound face's rates, though it would soon cover the face, so such growth may be false. MoBr3 leaves as fast as its vapour pressure in the model allows at 350 to 400 °C in rev-vdW-DF2; 400 to 500 °C in r²SCAN+rVV10; 375 to 425 °C in optB88-vdW. That rate is an upper bound, and the pressure can be several powers of ten off, so any etching, onset or end of growth there is unsure. In rev-vdW-DF2 at 350 to 400 °C a dose converts or removes nearly all of the main solid in the one layer within reach, so with a deeper reach it might go on.", "rev-vdW-DF2": 423.0, "r²SCAN+rVV10": 498.0, "optB88-vdW": 398.0, "RPBE": 448.0}, {"member": "tetragonal MoSi₂(112)", "note": "None up to 923 K in rev-vdW-DF2, r²SCAN+rVV10, optB88-vdW and RPBE. Any metal from the precursor by itself grows at this compound face's rates, though it would soon cover the face, so such growth may be false. MoBr3 leaves as fast as its vapour pressure in the model allows at 400 °C in r²SCAN+rVV10. That rate is an upper bound, and the pressure can be several powers of ten off, so any etching, onset or end of growth there is unsure."}], "agreement": {"margin": 25.0, "all methods but RPBE": {"on_each_member's_sign": {"agree": 2, "disagree": 0}, "on_each_pair's_order": {"agree": 0, "disagree": 0, "too_close_to_tell": 1}}, "all methods": {"on_each_member's_sign": {"agree": 2, "disagree": 0}, "on_each_pair's_order": {"agree": 0, "disagree": 0, "too_close_to_tell": 1}}, "r²SCAN+rVV10 against rev-vdW-DF2": {"on_each_member's_sign": {"agree": 2, "disagree": 0}, "on_each_pair's_order": {"agree": 0, "disagree": 0, "too_close_to_tell": 1}, "mean_difference": 50.0, "mean_absolute_difference_as_percent_of_the_mean_size": 11.5, "mean_absolute_difference_in_changes_between_members_as_percent_of_their_mean_size": null}, "optB88-vdW against rev-vdW-DF2": {"on_each_member's_sign": {"agree": 2, "disagree": 0}, "on_each_pair's_order": {"agree": 0, "disagree": 0, "too_close_to_tell": 1}, "mean_difference": -12.5, "mean_absolute_difference_as_percent_of_the_mean_size": 2.9, "mean_absolute_difference_in_changes_between_members_as_percent_of_their_mean_size": null}}}, {"quantity": "the lowest temperature at which the precursor by itself goes on depositing its metal, or a carbide, nitride, oxide or phosphide of it, in K", "methods_and_checks": ["Our own mean-field simulations of thermal ALD on one face of the film, every 25 °C from 50 to 650 °C, with rate constants from plane-wave DFT: rev-vdW-DF2's structures and vibrations, and each functional's single points. Doses are 10 Pa of the precursor for 2 s and 100 Pa of each co-reactant for 10 s. optB88-vdW is close kin to rev-vdW-DF2, and RPBE has no dispersion, which can give a molecule a false barrier to landing. The model has only the film's own surface and buries free carbon only where a quantity says so, so it can miss the decomposition that ends a real window. It assumes that by-products never return, so that an uphill cycle can run, that a dose of Si or B limits itself, and that just one layer of a compound film can react in a cycle, and mixes freely. It also assumes that H and a co-reactant's own species don't crowd the precursor's, though in DFT's layers they do. Many windows rest on that, so a note gives rev-vdW-DF2's value with shared crowding where it differs. Each cycle has its own list of steps, whose choice can change a carbon-bearing precursor's growth hundreds of times, and decide whether there is any. A full layer can jam, since a step's products need their whole size in it, which can give a false lack of growth. Growth counts as the film's where it's near its composition, the precursor doesn't go on depositing with its residues, and no one foreign solid stays favoured, with over one atom a nm² of its foreign elements on the face, through all the doses (in unlimited growth, the precursor's) of the last cycle, or of most of the last ones where they swing. One usually is after some dose, so a real film may be impure. Growth doesn't count as self-limited where a longer dose of the precursor, or of a co-reactant with Al or Zn, was found to raise the deposit steeply, to several layers. All four functionals put every checked deposition from a halide, a carbonyl or RuO4 too far uphill, by about half of its enthalpy's mean size, so a lack of growth, or etching, may be false even where they agree. This model missed our pass mark against published processes (70% of each outcome right, and temperatures within 50 K, better than guessing their median and 75% in order). So did an earlier version, whose cases guided its changes. It ran at its own doses, on flat faces, and is fitted to no case, but wasn't built blind to any. Growth counted, self-limited or not, at any temperature that the paper tried, unless one foreign solid stayed favoured. The figures are rev-vdW-DF2's. Its new cases are too few for a pass. Of 6 processes that grew the metal, it grew it in 3, but all of those are just old cases with one more dose. In 6 that grew an oxide or a nitride, it grew no metal, but nothing else either. For 7 precursors, its temperatures of decomposition were a mean 219 K from the published ones (42% of the absolute temperature; +162 K with its sign), or 120 K (23%; +40 K) if their carbon can become graphite, against 85 K for guessing their median. Many of the published ones are only upper bounds, and one is disputed. On the old cases, which are no test of the changes, it grew the metal in 19 of the 24 that did (RPBE in 4, and rev-vdW-DF2 in 2 if every adsorbate crowds every other), and wrongly in 3 of the 11 that didn't. It was off by 78 K (16%; +58 K) in 18 lowest reported temperatures of growth, against 47 K for guessing, and by 267 K (50%; +255 K) in 8 of decomposition, or 126 K (24%; +37 K) with graphite, against 86 K. Temperatures outside 50 to 650 °C count as those ends, and without graphite 9 of the 15 precursors didn't decompose below 650 °C. Most of the processes that grew the metal burn the ligands of Ru, Rh or Ir, and none confirms the model's growth from a chloride, or of a silicide or an aluminide. The model also missed our pass mark on published processes for Co, Cu, Ni, Pt, W and four nitrides, with no silicide or aluminide among them. They were listed beforehand, but the model was then changed after runs on closely related cycles, and a few weren't calculated. In rev-vdW-DF2 it grew the metal in 13 of 15 that did (7 if every adsorbate crowds every other, and 4 in RPBE), though two of those were only a Cu precursor's own decomposition. The count stayed at 13 until more of nitrogen's steps were added, which made it 14, but that came after these results had been seen, so the gain is no test. It grew the metal in just 2 of 12 more that had been set aside as poorer tests. It grew a conducting nitride in 2 of 10 that did, and only from 450 °C. Of 28 that gave an oxide, another nitride or nothing, it wrongly grew the conductor in 11 (4 with that crowding), and nothing in 14. With O₂ or O₃ as the only co-reactant, all 12 processes of Co, Cu, Ni and W really gave oxides, but it gave the metal in 7. It was off by a mean 122 K (23% of the absolute temperature; +89 K with its sign) in 11 lowest reported temperatures of growth, most of all on the nitrides, against 79 K for guessing their median. In 11 temperatures of decomposition, many only bounds and none on Cu or Ni, it was off by 264 K (51%; +264 K), or 135 K (26%; +84 K) with graphite, against 66 K. Those figures count as 650 °C the 2 that didn't grow below that, and the 7 that didn't decompose (1 with graphite)."], "members": [{"member": "Mo₃Si(110)", "note": "None up to 923 K in r²SCAN+rVV10 and RPBE. Any metal from the precursor by itself grows at this compound face's rates, though it would soon cover the face, so such growth may be false. MoBr3 leaves as fast as its vapour pressure in the model allows at 400 °C in r²SCAN+rVV10. That rate is an upper bound, and the pressure can be several powers of ten off, so any etching, onset or end of growth there is unsure.", "rev-vdW-DF2": 648.0, "optB88-vdW": 698.0}, {"member": "Mo₅Si₃(110)", "note": "None up to 923 K in RPBE. Any metal from the precursor by itself grows at this compound face's rates, though it would soon cover the face, so such growth may be false. MoBr3 leaves as fast as its vapour pressure in the model allows at 400 °C in r²SCAN+rVV10. That rate is an upper bound, and the pressure can be several powers of ten off, so any etching, onset or end of growth there is unsure.", "rev-vdW-DF2": 823.0, "r²SCAN+rVV10": 873.0, "optB88-vdW": 798.0}, {"member": "hexagonal MoSi₂(10-11)", "note": "None up to 923 K in r²SCAN+rVV10 and RPBE. Any metal from the precursor by itself grows at this compound face's rates, though it would soon cover the face, so such growth may be false. MoBr3 leaves as fast as its vapour pressure in the model allows at 400 °C in r²SCAN+rVV10. That rate is an upper bound, and the pressure can be several powers of ten off, so any etching, onset or end of growth there is unsure. Near or below the simulated amounts of Br*, DFT's layers rebuild the face or react, so their saturation is unsure, and a real face may go on reacting.", "rev-vdW-DF2": 648.0, "optB88-vdW": 698.0}, {"member": "tetragonal MoSi₂(110)", "note": "None up to 923 K in r²SCAN+rVV10. Any metal from the precursor by itself grows at this compound face's rates, though it would soon cover the face, so such growth may be false. MoBr3 leaves as fast as its vapour pressure in the model allows at 400 °C in r²SCAN+rVV10. That rate is an upper bound, and the pressure can be several powers of ten off, so any etching, onset or end of growth there is unsure.", "rev-vdW-DF2": 798.0, "optB88-vdW": 798.0, "RPBE": 648.0}, {"member": "tetragonal MoSi₂(112)", "note": "None up to 923 K in r²SCAN+rVV10. Any metal from the precursor by itself grows at this compound face's rates, though it would soon cover the face, so such growth may be false. MoBr3 leaves as fast as its vapour pressure in the model allows at 400 °C in r²SCAN+rVV10. That rate is an upper bound, and the pressure can be several powers of ten off, so any etching, onset or end of growth there is unsure.", "rev-vdW-DF2": 798.0, "optB88-vdW": 848.0, "RPBE": 923.0}], "agreement": {"margin": 25.0, "all methods but RPBE": {"on_each_member's_sign": {"agree": 5, "disagree": 0}, "on_each_pair's_order": {"agree": 6, "disagree": 0, "too_close_to_tell": 4}}, "all methods": {"on_each_member's_sign": {"agree": 5, "disagree": 0}, "on_each_pair's_order": {"agree": 6, "disagree": 0, "too_close_to_tell": 4}}, "optB88-vdW against rev-vdW-DF2": {"on_each_member's_sign": {"agree": 5, "disagree": 0}, "on_each_pair's_order": {"agree": 6, "disagree": 0, "too_close_to_tell": 4}, "mean_difference": 25.0, "mean_absolute_difference_as_percent_of_the_mean_size": 4.7, "mean_absolute_difference_in_changes_between_members_as_percent_of_their_mean_size": 40.0}, "RPBE against rev-vdW-DF2": {"on_each_member's_sign": {"agree": 2, "disagree": 0}, "on_each_pair's_order": {"agree": 0, "disagree": 0, "too_close_to_tell": 1}, "mean_difference": -12.5, "mean_absolute_difference_as_percent_of_the_mean_size": 17.2, "mean_absolute_difference_in_changes_between_members_as_percent_of_their_mean_size": null}}}, {"quantity": "the width of the film's window of self-limited growth up to 400 °C, in K (25 for each temperature in it)", "methods_and_checks": ["Our own mean-field simulations of thermal ALD on one face of the film, every 25 °C from 50 to 650 °C, with rate constants from plane-wave DFT: rev-vdW-DF2's structures and vibrations, and each functional's single points. Doses are 10 Pa of the precursor for 2 s and 100 Pa of each co-reactant for 10 s. optB88-vdW is close kin to rev-vdW-DF2, and RPBE has no dispersion, which can give a molecule a false barrier to landing. The model has only the film's own surface and buries free carbon only where a quantity says so, so it can miss the decomposition that ends a real window. It assumes that by-products never return, so that an uphill cycle can run, that a dose of Si or B limits itself, and that just one layer of a compound film can react in a cycle, and mixes freely. It also assumes that H and a co-reactant's own species don't crowd the precursor's, though in DFT's layers they do. Many windows rest on that, so a note gives rev-vdW-DF2's value with shared crowding where it differs. Each cycle has its own list of steps, whose choice can change a carbon-bearing precursor's growth hundreds of times, and decide whether there is any. A full layer can jam, since a step's products need their whole size in it, which can give a false lack of growth. Growth counts as the film's where it's near its composition, the precursor doesn't go on depositing with its residues, and no one foreign solid stays favoured, with over one atom a nm² of its foreign elements on the face, through all the doses (in unlimited growth, the precursor's) of the last cycle, or of most of the last ones where they swing. One usually is after some dose, so a real film may be impure. Growth doesn't count as self-limited where a longer dose of the precursor, or of a co-reactant with Al or Zn, was found to raise the deposit steeply, to several layers. All four functionals put every checked deposition from a halide, a carbonyl or RuO4 too far uphill, by about half of its enthalpy's mean size, so a lack of growth, or etching, may be false even where they agree. This model missed our pass mark against published processes (70% of each outcome right, and temperatures within 50 K, better than guessing their median and 75% in order). So did an earlier version, whose cases guided its changes. It ran at its own doses, on flat faces, and is fitted to no case, but wasn't built blind to any. Growth counted, self-limited or not, at any temperature that the paper tried, unless one foreign solid stayed favoured. The figures are rev-vdW-DF2's. Its new cases are too few for a pass. Of 6 processes that grew the metal, it grew it in 3, but all of those are just old cases with one more dose. In 6 that grew an oxide or a nitride, it grew no metal, but nothing else either. For 7 precursors, its temperatures of decomposition were a mean 219 K from the published ones (42% of the absolute temperature; +162 K with its sign), or 120 K (23%; +40 K) if their carbon can become graphite, against 85 K for guessing their median. Many of the published ones are only upper bounds, and one is disputed. On the old cases, which are no test of the changes, it grew the metal in 19 of the 24 that did (RPBE in 4, and rev-vdW-DF2 in 2 if every adsorbate crowds every other), and wrongly in 3 of the 11 that didn't. It was off by 78 K (16%; +58 K) in 18 lowest reported temperatures of growth, against 47 K for guessing, and by 267 K (50%; +255 K) in 8 of decomposition, or 126 K (24%; +37 K) with graphite, against 86 K. Temperatures outside 50 to 650 °C count as those ends, and without graphite 9 of the 15 precursors didn't decompose below 650 °C. Most of the processes that grew the metal burn the ligands of Ru, Rh or Ir, and none confirms the model's growth from a chloride, or of a silicide or an aluminide. The model also missed our pass mark on published processes for Co, Cu, Ni, Pt, W and four nitrides, with no silicide or aluminide among them. They were listed beforehand, but the model was then changed after runs on closely related cycles, and a few weren't calculated. In rev-vdW-DF2 it grew the metal in 13 of 15 that did (7 if every adsorbate crowds every other, and 4 in RPBE), though two of those were only a Cu precursor's own decomposition. The count stayed at 13 until more of nitrogen's steps were added, which made it 14, but that came after these results had been seen, so the gain is no test. It grew the metal in just 2 of 12 more that had been set aside as poorer tests. It grew a conducting nitride in 2 of 10 that did, and only from 450 °C. Of 28 that gave an oxide, another nitride or nothing, it wrongly grew the conductor in 11 (4 with that crowding), and nothing in 14. With O₂ or O₃ as the only co-reactant, all 12 processes of Co, Cu, Ni and W really gave oxides, but it gave the metal in 7. It was off by a mean 122 K (23% of the absolute temperature; +89 K with its sign) in 11 lowest reported temperatures of growth, most of all on the nitrides, against 79 K for guessing their median. In 11 temperatures of decomposition, many only bounds and none on Cu or Ni, it was off by 264 K (51%; +264 K), or 135 K (26%; +84 K) with graphite, against 66 K. Those figures count as 650 °C the 2 that didn't grow below that, and the 7 that didn't decompose (1 with graphite)."], "members": [{"member": "Mo₃Si(110)", "note": "With shared crowding, 0 K. At 250 °C rev-vdW-DF2 favours solid MoBr2 after MoBr4, by 0.13 eV an atom. The model keeps such atoms on top, for another dose to remove, so a real film may be less pure, or that solid. Any metal from the precursor by itself grows at this compound face's rates, though it would soon cover the face, so such growth may be false. MoBr3 leaves as fast as its vapour pressure in the model allows at 400 °C in r²SCAN+rVV10. That rate is an upper bound, and the pressure can be several powers of ten off, so any etching, onset or end of growth there is unsure. Up to 400 °C the film is etched as MoBr3 in only some functionals (400 °C in RPBE), so that may be their error. At 400 °C that gas's vapour pressure is about 1e-4 Pa in rev-vdW-DF2, 1e-5 Pa in r²SCAN+rVV10, 1e-4 Pa in optB88-vdW and 1e8 Pa in RPBE.", "RPBE": 0.0}, {"member": "Mo₅Si₃(110)", "note": "Any metal from the precursor by itself grows at this compound face's rates, though it would soon cover the face, so such growth may be false. MoBr3 leaves as fast as its vapour pressure in the model allows at 350 to 375 °C in rev-vdW-DF2; 400 to 425 °C in r²SCAN+rVV10; 375 to 400 °C in optB88-vdW. That rate is an upper bound, and the pressure can be several powers of ten off, so any etching, onset or end of growth there is unsure.", "rev-vdW-DF2": 0.0, "r²SCAN+rVV10": 0.0, "optB88-vdW": 0.0, "RPBE": 0.0}, {"member": "hexagonal MoSi₂(10-11)", "note": "Any metal from the precursor by itself grows at this compound face's rates, though it would soon cover the face, so such growth may be false. MoBr3 leaves as fast as its vapour pressure in the model allows at 400 °C in r²SCAN+rVV10. That rate is an upper bound, and the pressure can be several powers of ten off, so any etching, onset or end of growth there is unsure. Up to 400 °C the film is etched as MoBr3 in only some functionals (400 °C in RPBE), so that may be their error. At 400 °C that gas's vapour pressure is about 1e-4 Pa in rev-vdW-DF2, 1e-5 Pa in r²SCAN+rVV10, 1e-4 Pa in optB88-vdW and 1e8 Pa in RPBE. Near or below the simulated amounts of Br*, DFT's layers rebuild the face or react, so their saturation is unsure, and a real face may go on reacting.", "rev-vdW-DF2": 0.0, "r²SCAN+rVV10": 0.0, "optB88-vdW": 0.0, "RPBE": 0.0}, {"member": "tetragonal MoSi₂(110)", "note": "With shared crowding, 50 K. Any metal from the precursor by itself grows at this compound face's rates, though it would soon cover the face, so such growth may be false. MoBr3 leaves as fast as its vapour pressure in the model allows at 350 to 400 °C in rev-vdW-DF2; 400 to 500 °C in r²SCAN+rVV10; 375 to 425 °C in optB88-vdW. That rate is an upper bound, and the pressure can be several powers of ten off, so any etching, onset or end of growth there is unsure. In rev-vdW-DF2 at 350 to 400 °C a dose converts or removes nearly all of the main solid in the one layer within reach, so with a deeper reach it might go on."}, {"member": "tetragonal MoSi₂(112)", "note": "Any metal from the precursor by itself grows at this compound face's rates, though it would soon cover the face, so such growth may be false. MoBr3 leaves as fast as its vapour pressure in the model allows at 400 °C in r²SCAN+rVV10. That rate is an upper bound, and the pressure can be several powers of ten off, so any etching, onset or end of growth there is unsure.", "rev-vdW-DF2": 0.0, "r²SCAN+rVV10": 0.0, "optB88-vdW": 0.0, "RPBE": 0.0}]}]}